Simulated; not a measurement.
{"property": "nucleation of a metal on a surface: a small cluster, flat against heaped", "metal": "In", "atoms": 3, "substrate": "Ru(0001), with a quarter layer of O in hcp hollows (2×2)", "series": ["In clusters on Ru(0001), with a quarter layer of O in hcp hollows (2×2), by the number of atoms", "Clusters of 3 atoms on Ru(0001), with a quarter layer of O in hcp hollows (2×2), by the metal", "Clusters of 3 In atoms, by the substrate"], "slab": "The slab was cut from the bulk crystal, with 4 atomic layers. The lowest 2 are held at the bulk's places. Its cell has 68 atoms.", "method": "Plane-wave PAW DFT, with a dipole correction, a 3×3 k-mesh and 0.15 eV of Gaussian smearing, from which the energies are extrapolated to none. r²SCAN+rVV10 (cutoff 570 eV) chose the structures. RPBE (510 eV) and PBEsol (510 eV) relaxed those again wherever they give a value, with no wider search. All are on r²SCAN+rVV10's lattice. In the DFT code each final energy had a search for lower electronic states with collinear spins, which doesn't try every magnetic order. There is no spin–orbit, zero-point or thermal term, and no vibrations were calculated. The free atom is in each method's lowest state, which needn't be the real atom's.", "search": "The learned potentials PET-MAD-S v1.6.0 and PET-OMat-S v1.0.0 (with D3) and a third one relaxed 370 random, grown and altered starts, and any that split or came within 4.3 Å of its periodic image was dropped. r²SCAN+rVV10 at 450 eV on a 2×2 k-mesh shifted off Γ began to relax 14 of their low structures, and went on with 7, of which 2 had the full settings. A potential also chose some of the relaxations' steps, but every structure here ends on DFT's own forces (at most 0.06 eV/Å, or 0.08 in the other relaxed methods).", "definitions": "A cluster is heaped if an atom sits on top of others, or stands over 1.2 Å above one and clearly further from the slab, so an upright one counts. Any other is called flat, and can be tilted, puckered or even three-dimensional. Either may be a saddle. One under which a bond of the slab has parted counts apart, as reacted. Reactions, alloying and defects weren't searched for. But for their difference, the energies are of the lower of flat and heaped, and a positive binding is a gain.", "known_errors": "This method missed our own marks against measurements. In r²SCAN+rVV10, dimers' binding on metals had a median error of 47% (0.09 eV; always guessing the measured median gives 34%), too strong in 6 of 14, with the right sign in 10 of 11 changes over 0.1 eV. Lone atoms' binding, nearly all on metals, had a median error of 26% (0.53 eV; always guessing the measured median gives 15%), too strong in 21 of 26, with the right sign in 48 of 62 changes over 0.1 eV. Whether the flat cluster of six is the lower gave the observed wetting in 50 of 59 pairs, and wrongly said 'wets' in 9 and 'does not wet' in 0, while guessing that metals alone are wetted gets 50. No nitride, silica or passivated face was among these. A search of twice the effort from another seed, on 25 random pairs of this sort, ended over 0.1 eV lower for 8 of 129 structures and as much higher for 1 (by at most 1.2 eV, or 11% of that one's binding against free atoms). It found 6 forms that the first hadn't, and missed 3. With a denser mesh (and a metal one layer thicker) or a wider sheet, the binding per atom of 12 clusters of four against free atoms moved by at most 0.09 eV (2%). Heaped less flat moved by at most 0.11 eV (10% of its mean size), but for one case whose new search missed the lowest heap, by 2.0 eV.", "doubts": ["Some of these results are doubtful; see the notes after them."], "energies_eV": {"heaped less flat, for the whole cluster (positive if flat is lower)": {"r²SCAN+rVV10": 1.27, "PBEsol": 1.26}, "binding per atom, against lone adatoms": {"r²SCAN+rVV10": 0.11, "RPBE": -0.01, "PBEsol": 0.15}, "binding of the last atom, against a lone adatom": {"r²SCAN+rVV10": 0.15, "RPBE": -0.02, "PBEsol": 0.24}, "binding per atom, against free atoms": {"r²SCAN+rVV10": 3.24, "RPBE": 2.37, "PBEsol": 3.25}}, "agreement_on_the_sign": {"heaped less flat, for the whole cluster (positive if flat is lower)": "all 2 methods agree", "binding per atom, against lone adatoms": "too close to tell, as a value is within 0.04 eV of zero"}, "changes_of_form": ["In RPBE the heaped cluster fell apart.", "Of the heaped structures that r²SCAN+rVV10 followed, 2 became flat and 2 fell apart. So the one that is given may be barely stable, or a saddle."], "structures_in_r²SCAN+rVV10": {"surface_cell_ang": [[10.79, 0.0], [-5.39, 9.34]], "flat": {"shape": "planar", "raised_atoms": 0, "distances_between_neighbours_ang": [3.26, 3.27, 3.27], "each_atom's_nearest_in_the_slab_ang": ["Ru 2.74, Ru 2.93, Ru 2.93, O 3.02, O 3.03", "Ru 2.73, Ru 2.93, Ru 2.93, O 3.02, O 3.02", "Ru 2.73, Ru 2.93, Ru 2.93, O 3.02, O 3.03"], "heights_over_the_clean_slab's_highest_atom_but_H_ang": [1.24, 1.24, 1.24], "largest_move_of_a_slab_atom_but_H_ang": 0.1, "bader_charge_e": 1.18, "atoms'_Hirshfeld_moments_muB": [0.0, 0.0, 0.0], "moment_of_the_cell_muB": 0.0, "work_function_eV": 4.6, "binding_within_the_cluster_lifted_off_and_frozen_eV": 2.9, "binding_of_that_frozen_cluster_to_the_slab_eV": 6.83, "distance_to_its_periodic_image_ang": 7.5, "atoms_from_its_middle_ang": ["In 1.63 -0.94 0.00", "In -1.63 -0.94 0.00", "In 0.00 1.89 0.00"], "nearest_slab_atoms_ang": ["Ru 0.00 3.13 -2.44", "Ru -2.71 -1.56 -2.44", "Ru 2.71 -1.56 -2.44", "Ru 0.00 -1.52 -2.36", "Ru 1.32 0.76 -2.36", "Ru -1.32 0.76 -2.36", "O 0.00 -3.20 -1.18", "O -2.77 1.60 -1.18", "O 2.77 1.60 -1.18"]}, "heaped": {"shape": "planar", "raised_atoms": 1, "distances_between_neighbours_ang": [3.02, 3.02, 3.38], "each_atom's_nearest_in_the_slab_ang": ["Ru 2.71, Ru 2.76, O 2.99, Ru 3.00, O 3.03", "Ru 2.70, Ru 2.75, O 3.01, O 3.05, Ru 3.09", "O 3.75"], "heights_over_the_clean_slab's_highest_atom_but_H_ang": [1.2, 1.21, 3.57], "largest_move_of_a_slab_atom_but_H_ang": 0.12, "bader_charge_e": 1.0, "atoms'_Hirshfeld_moments_muB": [0.0, 0.0, 0.0], "moment_of_the_cell_muB": 0.0, "work_function_eV": 4.14, "binding_within_the_cluster_lifted_off_and_frozen_eV": 3.12, "binding_of_that_frozen_cluster_to_the_slab_eV": 5.34, "distance_to_its_periodic_image_ang": 7.4, "atoms_from_its_middle_ang": ["In -1.11 -1.30 -0.79", "In 0.64 1.59 -0.78", "In 0.48 -0.29 1.57"], "nearest_slab_atoms_ang": ["Ru 0.31 2.89 -3.12", "Ru -2.40 -1.81 -3.12", "Ru 1.65 0.59 -3.14", "Ru 0.26 -1.82 -3.13", "O -3.85 -0.98 -1.95", "Ru -1.07 0.56 -3.15", "O -1.14 3.73 -1.95", "O 1.69 -1.04 -1.90"]}}, "lone_adatom": {"binding_against_the_free_atom_eV": {"r²SCAN+rVV10": 3.14, "RPBE": 2.38, "PBEsol": 3.1}, "in_r²SCAN+rVV10": {"each_atom's_nearest_in_the_slab_ang": ["O 2.43, Ru 2.78"], "heights_over_the_clean_slab's_highest_atom_but_H_ang": [1.34], "largest_move_of_a_slab_atom_but_H_ang": 0.09, "bader_charge_e": 0.57, "atoms'_Hirshfeld_moments_muB": [0.0], "moment_of_the_cell_muB": 0.0, "work_function_eV": 4.79}}, "free_atom's_unpaired_electrons": {"r²SCAN+rVV10": 1.0, "RPBE": 1.0, "PBEsol": 1.0}, "clean_slab_in_r²SCAN+rVV10": {"work_function_eV": 5.3}, "other_runs": "Those of the lone adatom, the clean slab and the other references are in this pair's record of two atoms, and each smaller cluster's in its own.", "notes_on_the_results": {"doubts": ["The clean slab is magnetic in r²SCAN+rVV10, which may be an artefact, and the energies there include whatever of that magnetism the metal quenches."]}, "run_times": ["relaxations with a learned potential, and not DFT, 3 runs (71 atoms): 1 to 15 s each on one shared H100.", "search for a cluster's structures on the learned potential PET-MAD-S v1.6.0 (71 atoms): 610 s on 8 vCPUs (Intel Xeon).", "search for a cluster's structures on the learned potential PET-OMat-S v1.0.0 (71 atoms): 319 s on 8 vCPUs (Intel Xeon).", "r²SCAN+rVV10 points of a first look at a cluster, in the DFT code, 4 runs (71 atoms): 89 to 116 s each on 8 vCPUs (AMD EPYC 9755, Intel Xeon).", "r²SCAN+rVV10 points of a first look at a cluster (first steps chosen on PET-MAD-S v1.6.0, corrected to them), in the DFT code, 4 runs (71 atoms): 91 to 156 s each on 8 vCPUs (AMD EPYC 9755, Intel Xeon).", "r²SCAN+rVV10 points of a first look at a cluster (first steps chosen on PET-OMat-S v1.0.0, corrected to them), in the DFT code, 6 runs (71 atoms): 87 to 242 s each on 8 vCPUs (AMD EPYC, AMD EPYC 9755, Intel Xeon).", "r²SCAN+rVV10 points that relax a cluster (first steps chosen on PET-OMat-S v1.0.0, corrected to them), in the DFT code, 2 runs (71 atoms): 1,009 to 1,355 s each on 8 vCPUs (Intel Xeon).", "r²SCAN+rVV10 points that relax a cluster (first steps chosen on PET-MAD-S v1.6.0, corrected to them), in the DFT code (71 atoms): 470 s on 8 vCPUs (Intel Xeon).", "r²SCAN+rVV10 points that relax a cluster, with the search for lower states (first steps chosen on PET-OMat-S v1.0.0, corrected to them), in the DFT code, 2 runs (71 atoms): 2,212 to 6,955 s each on 16 vCPUs (Intel Xeon).", "RPBE points that relax a cluster, with the search for lower states (first steps chosen on PET-OMat-S v1.0.0, corrected to them), in the DFT code, 2 runs (71 atoms): 472 to 1,448 s each on 16 vCPUs (Intel Xeon).", "PBEsol points that relax a cluster, with the search for lower states (first steps chosen on PET-OMat-S v1.0.0, corrected to them), in the DFT code, 2 runs (71 atoms): 367 to 427 s each on 16 vCPUs (AMD EPYC, Intel Xeon).", "r²SCAN+rVV10 single points of a cluster lifted off its slab, with the search for lower states, in the DFT code, 2 runs (3 atoms): 223 to 325 s each on 8 vCPUs (AMD EPYC)."]}